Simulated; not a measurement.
{"formula": "YMg5Rh", "space_group": "Cmcm", "property": "plasma frequency and Fermi velocity", "method": {"name": "r²SCAN", "program": "The DFT code and BoltzTraP2 26.3.1", "known_error": "In our tests on 28 metals, its plasma frequencies missed the measured ones by 13% in the median and were mostly too high, most of all in the magnets Fe and FeSn, at 1.7 and 2.6 times the measured."}, "notes": ["BoltzTraP2 interpolated the bands from 885 irreducible k-points. The sums over the Fermi surface are at 300 K, without spin–orbit coupling. The plasma frequency is Drude's, unscreened. All electrons are taken to have one mean free path λ, which isn't calculated. Correlations that make electrons heavier are left out."], "values": {"plasma_frequency_eV": 4.01, "rms_fermi_velocity_1e5_m_per_s": 5.83, "resistivity_times_mean_free_path_1e-16_ohm_m2": 19.2, "lowest_plasma_frequency_eV": 3.14, "highest_plasma_frequency_eV": 5.24, "resistivity_times_mean_free_path_along_best_axis_1e-16_ohm_m2": 12.5, "resistivity_times_mean_free_path_along_worst_axis_1e-16_ohm_m2": 28.4}, "structure": {"cell": {"a": 4.267, "b": 10.046, "c": 14.2}, "sites": [["Y", "4c", 0, 0.1132, 0.25], ["Mg", "4a", 0, 0, 0], ["Mg", "8f", 0, 0.2953, 0.5758], ["Mg", "8f", 0, 0.4002, 0.1432], ["Rh", "4c", 0, 0.8197, 0.25]], "relaxed_in": "r²SCAN", "starting_structure": "a guess, made by putting other elements into another crystal's structure, and relaxing or resizing it with learned potentials"}, "ground_state": {"method": "r²SCAN", "program": "dft", "energy_above_hull_meV_per_atom": 0, "magnetic_order": "none"}, "notes_on_the_results": {"notes": ["The plasma frequency is 5.24 eV along a, 3.32 along c and 3.14 along b, with a root mean square of 4.01. On their own k-mesh, these sums have 0.39 states per eV and atom at the Fermi level.", "The resistivity times λ is 12.5 × 10⁻¹⁶ Ω m² along a, 24.7 along c and 28.4 along b, with a harmonic mean of 19.2."]}, "run_times": {"this_property": ["r²SCAN single point with band energies, 7 runs (14 atoms, 160 k-points): from 11 s (bands at 147 k-points) to 35 s (bands at 885 k-points) on 16 vCPUs (AMD EPYC), summing to 2.5 min.", "BoltzTraP2, band interpolation and Boltzmann transport, 4 runs (14 atoms, 10 bands): from 4 s (60 irreducible k-points) to 9 s (885 irreducible k-points) on 4 vCPUs (AMD EPYC), summing to 24 s.", "Together these used 42 vCPU-minutes."]}}